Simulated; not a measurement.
{"property": "local vibrational modes of a defect", "host": "zinc-blende AlAs", "formula": "AlAs", "defect": "Si on a site of Al paired with Si on a site of Al", "symbol": "Si_Al–Si_Al", "charge": "0", "space_group_of_the_host": "F-43m", "series": ["Local modes of Si on a site of Al paired with another defect, in zinc-blende AlAs", "Local modes of Si_Al–Si_Al in zinc-blende AlAs, by charge", "Local modes of Si_Al–Si_Al(0) across hosts"], "method": "Every value is calculated by DFT, and not measured, in the plane-wave PAW program VASP 6.6.1, and is in the meta-GGA r²SCAN unless it's under another method's name. The cell has 64 sites, on the lattice of r²SCAN in our DFT code, with a shifted 2×2×2 k-mesh, a cutoff of 500 eV and the PAW files Al, As_GW and Si. Each run began with a rough one in PBEsol. The form and spin that it starts from were the lowest at this charge in HSE06, in a search of many sites, shapes and spins in our DFT code, on an earlier build, in which this charge is stable for some Fermi levels. That leaves out states whose carrier spreads into the host's bands. Such a search misses a lower form in about 4% of cases. r²SCAN relaxed that start, and moved each light atom (Si#2 and Si#1) by ±0.02 Å along three axes. The other force constants began as the perfect supercell's in r²SCAN, with guessed springs for new bonds. Those that a local mode needs were then calculated, by further moves along it, until at least 95% of it lay along calculated moves. That analysis is by our own code. To compare methods, r²SCAN, the screened hybrid HSE06 and the GGAs PBEsol and RPBE were each set to relax the defect in a cell of 64 sites with one k-point, and to move it there along the highest of those modes, up to three (only the highest of a degenerate set), allowing for a small change in their shape. All keep that one lattice. Each method's own would change its values. There is no dispersion term, spin–orbit coupling, temperature or zero-point expansion of the lattice.", "lab_check": "For modes of heavier atoms, r²SCAN passed a check against 45 measured lines in semiconductors, with none in an oxide. It found no mode for one. Its harmonic values of the rest were 2.0% off on average and 9% at worst, and its changes between defects in one host were 8% off, with the right sign in 269 of the 270 that were over 3%. HSE06 was about 2% off, and PBEsol and RPBE 3 to 4% too low. Over both H and heavier atoms, 45 isotope shifts were 4.6% off. Most of the measured lines were read in abstracts, reviews and tables, and no mode in a gap of the host's bands was among them.", "known_error": "No larger cell was tried in this host. In silicon, a cell of this size with this k-mesh mostly gave wavenumbers up to 3% lower than one of 216 sites, and another structure for H beside Pt or Ag. Harder PAW files at 950 eV changed 115 defects' modes by 0.5% on average and 7% at most. Moving every atom changed three defects' by at most 0.2%. A mode near a band's edge can count as local in one cell and not in another, and one can be missed if it's weakly localised, above all in a gap, or if it lies mostly on a displaced neighbour. Under 1,000 cm⁻¹ HSE06's values, which come from its forces, are now and then rough. ", "definitions": "A local mode here lies outside the perfect crystal's phonon bands (over 1% above their top, or in a gap and 2.5% clear of them), and has at least 30% of its kinetic energy on the light atoms and their neighbours. The defect's other atoms may have modes of their own, which are given apart, and only where they were calculated and lie over 2% above the bands. The point group is that of the atoms within about 3 Å of the defect, to 0.05 Å. Modes that it makes degenerate are given as one, at their mean, since the cell's shape and its k-points can split them, and can lower the point group too. Wavenumbers are harmonic unless they're called anharmonic, and are for each element's commonest isotope. Whether a mode shows in infrared absorption or Raman scattering isn't calculated. A light atom's force constants and own wavenumbers are with every other atom held, along its three principal axes, and aren't lines of a spectrum. Its quartiles are those of the wavenumbers among which its kinetic energy along that axis is shared once all atoms move. Inside the host's bands these are rough, since they rest mostly on the perfect crystal's force constants, and are no sharp lines. A small v is a vacancy.", "structure_in_r²SCAN": {"shape": "One Si lies between the sites, with 3 As at 2.40 Å and 3 Al at 2.92 to 2.98 Å. One Si lies on a 4-fold site of Al, with 4 As at 2.34 to 2.41 Å. A 4-fold site of Al is empty, 1.40 Å from the Si and 3.99 Å from the Si. Those two atoms are 5.21 Å apart.", "point_group": "Cs", "atoms_Å": {"Si#1": "0.000 0.000 0.000", "Si#2": "0.874 3.632 3.638", "As#3": "2.042 2.196 2.202", "As#4": "2.175 5.060 5.065", "As#5": "-0.623 -0.618 2.239", "As#6": "-0.620 2.241 -0.610", "As#7": "2.244 -0.613 -0.608", "As#8": "-0.575 2.296 5.029", "As#9": "-0.574 5.025 2.302", "Al#10": "0.739 -1.998 -1.995", "Al#11": "-2.033 0.774 -2.003", "Al#12": "-2.041 -2.019 0.785", "As#13": "-3.463 2.209 -3.449", "As#14": "2.177 -3.448 -3.442", "As#15": "-3.466 -3.462 2.220", "Al#16": "-2.029 0.846 3.617"}, "largest_force_left_eV/Å": 0.008}, "electrons_in_r²SCAN": {"net_spin_μB": 0, "least_gap_within_one_spin_at_the_k_point_eV": 1.53, "energies_of_other_net_spins_above_it_unrelaxed_with_64_sites_and_one_k_point_eV": {"2 μB": 1.53}}, "top_of_the_host's_phonon_bands_in_r²SCAN": "404 cm⁻¹, from the force constants of a perfect cell of 216 sites. Those lack the long-range field of the longest longitudinal optical waves, which may lie higher, or in a gap. Without that field a gap among the optical bands can also close, and a mode in it then isn't listed.", "local_modes": [{"r²SCAN_wavenumber_cm⁻¹": 408, "degeneracy": 1, "lies": "1% above the host's phonon bands, but so near them that the longest longitudinal optical waves, which the cell lacks, may reach it", "shares_of_its_kinetic_energy": {"Si#2": 0.54, "As#3": 0.06, "As#4": 0.02, "Al#16": 0.02}, "moves_for_a_longest_of_1": {"Si#1": "-0.06 -0.01 -0.01", "Si#2": "-0.28 0.68 0.68", "As#3": "0.08 -0.14 -0.14", "As#4": "-0.01 -0.08 -0.08", "As#8": "0.03 -0.04 -0.06", "As#9": "0.03 -0.06 -0.04", "Al#10": "-0.08 -0.03 -0.03", "Al#11": "0.07 -0.05 -0.04", "Al#12": "0.07 -0.04 -0.04", "Al#16": "0.06 -0.05 0.18"}, "changes_of_bonds_with_those_moves": {"Si#2–As#3": 1.18, "Si#2–As#4": -0.76, "Si#2–As#9": -0.22, "Si#2–As#8": -0.21}, "direction_of_Si#2's_move": "16° from a ⟨110⟩ direction", "isotopes_in_r²SCAN": [{"change": "³⁰Si in place of ²⁸Si at Si#2 and Si#1", "no_value": "It then mixes with other modes, or no longer counts as local."}], "by_method_with_64_sites_and_one_k_point_cm⁻¹": {"r²SCAN": 411, "HSE06": 416, "PBEsol": 401, "RPBE": 404}, "methods'_range_as_%_of_their_mean": 3.6}, {"r²SCAN_wavenumber_cm⁻¹": 320, "degeneracy": 1, "lies": "in the gap between the host's phonon bands, from 217 to 329 cm⁻¹", "shares_of_its_kinetic_energy": {"Si#1": 0.17, "Al#10": 0.16, "Al#12": 0.08, "Al#16": 0.07, "Al#11": 0.06, "As#7": 0.03, "As#9": 0.02}, "moves_for_a_longest_of_1": {"Si#1": "-0.88 0.30 0.36", "Si#2": "-0.01 0.02 0.05", "As#4": "0.08 -0.04 -0.04", "As#5": "0.02 0.14 0.00", "As#6": "0.03 -0.02 0.11", "As#7": "0.01 -0.19 -0.19", "As#8": "0.13 0.05 0.14", "As#9": "0.08 0.18 0.08", "Al#10": "0.75 0.45 0.49", "Al#11": "0.04 -0.58 -0.03", "Al#12": "0.10 -0.01 -0.68", "As#13": "-0.05 0.04 -0.08", "As#14": "0.03 -0.04 -0.05", "As#15": "-0.08 -0.08 0.02", "Al#16": "-0.14 -0.51 -0.39"}, "changes_of_bonds_with_those_moves": {"Si#1–As#6": -0.47, "Si#1–As#5": -0.53, "Si#1–As#7": 1.1, "Si#1–Al#10": 0.22, "Si#1–Al#11": -0.6, "Si#1–Al#12": -0.74}, "isotopes_in_r²SCAN": [{"change": "³⁰Si in place of ²⁸Si at Si#2 and Si#1", "wavenumber_cm⁻¹": 318, "shift_cm⁻¹": -2.2}], "by_method_with_64_sites_and_one_k_point_cm⁻¹": {"r²SCAN": 320, "HSE06": 324, "PBEsol": 315, "RPBE": 320}, "methods'_range_as_%_of_their_mean": 2.8}, {"r²SCAN_wavenumber_cm⁻¹": 317, "degeneracy": 1, "lies": "in the gap between the host's phonon bands, from 217 to 329 cm⁻¹", "motion": "It's mostly a motion of other atoms, with under a tenth of its kinetic energy on Si#2 and Si#1.", "shares_of_its_kinetic_energy": {"Al#12": 0.21, "Al#11": 0.17, "Al#10": 0.11, "Si#1": 0.06, "As#15": 0.06, "As#13": 0.05}, "moves_for_a_longest_of_1": {"Si#1": "0.04 0.36 0.39", "Si#2": "-0.06 0.05 0.03", "As#5": "0.06 0.10 0.00", "As#6": "0.05 0.00 0.08", "As#8": "-0.03 0.05 0.12", "As#9": "-0.02 0.10 0.05", "Al#10": "0.61 -0.25 -0.27", "Al#11": "-0.55 0.43 -0.57", "Al#12": "-0.62 -0.65 0.44", "As#13": "0.15 -0.20 0.15", "As#14": "-0.12 0.10 0.10", "As#15": "0.19 0.15 -0.22", "Al#16": "0.06 -0.15 -0.09"}, "changes_of_bonds_with_those_moves": {"Si#1–As#6": -0.27, "Si#1–As#5": -0.3, "Si#1–As#7": 0.19, "Si#1–Al#10": 1.02, "Si#1–Al#11": 1.07, "Si#1–Al#12": 1.15}, "isotopes_in_r²SCAN": [{"change": "³⁰Si in place of ²⁸Si at Si#2 and Si#1", "wavenumber_cm⁻¹": 316, "shift_cm⁻¹": -0.9}], "by_method_with_64_sites_and_one_k_point_cm⁻¹": {"r²SCAN": 316, "HSE06": 321, "PBEsol": 315, "RPBE": 322}, "methods'_range_as_%_of_their_mean": 2.0}, {"r²SCAN_wavenumber_cm⁻¹": 303, "degeneracy": 1, "lies": "in the gap between the host's phonon bands, from 217 to 329 cm⁻¹", "motion": "It's mostly a motion of other atoms, with under a tenth of its kinetic energy on Si#2 and Si#1.", "shares_of_its_kinetic_energy": {"Al#12": 0.32, "Al#11": 0.3, "As#13": 0.09, "As#15": 0.09, "Si#1": 0.02}, "moves_for_a_longest_of_1": {"Si#1": "0.06 0.19 -0.16", "As#5": "-0.10 -0.09 -0.03", "As#6": "0.09 0.02 0.08", "Al#10": "0.08 -0.17 -0.04", "Al#11": "-0.60 0.50 -0.58", "Al#12": "0.64 0.60 -0.48", "As#13": "0.19 -0.19 0.18", "As#14": "-0.03 0.03 0.03", "As#15": "-0.19 -0.18 0.19", "Al#16": "0.02 -0.11 -0.08"}, "changes_of_bonds_with_those_moves": {"Si#1–As#6": -0.23, "Si#1–As#5": 0.23, "Si#1–Al#10": 0.17, "Si#1–Al#11": 0.82, "Si#1–Al#12": -0.76}, "isotopes_in_r²SCAN": [{"change": "³⁰Si in place of ²⁸Si at Si#2 and Si#1", "wavenumber_cm⁻¹": 302, "shift_cm⁻¹": -0.3}]}, {"r²SCAN_wavenumber_cm⁻¹": 296, "degeneracy": 1, "lies": "in the gap between the host's phonon bands, from 217 to 329 cm⁻¹", "motion": "It's mostly a motion of other atoms, with under a tenth of its kinetic energy on Si#2 and Si#1.", "shares_of_its_kinetic_energy": {"Al#10": 0.52, "As#14": 0.15, "Al#11": 0.09, "Al#12": 0.03, "As#13": 0.03, "Si#1": 0.02, "As#7": 0.02}, "moves_for_a_longest_of_1": {"Si#1": "0.21 -0.01 0.01", "Si#2": "-0.08 -0.02 -0.02", "As#6": "-0.04 -0.03 -0.04", "As#7": "0.03 0.09 0.09", "Al#10": "0.53 -0.59 -0.62", "Al#11": "0.20 -0.22 0.31", "Al#12": "0.10 0.19 -0.12", "As#13": "-0.08 0.09 -0.09", "As#14": "-0.19 0.18 0.19", "As#15": "-0.04 -0.05 0.05", "Al#16": "0.02 -0.04 0.02"}, "changes_of_bonds_with_those_moves": {"Si#1–As#7": -0.22, "Si#1–Al#10": 0.9, "Si#1–Al#11": -0.25, "Si#1–Al#12": -0.1}, "isotopes_in_r²SCAN": [{"change": "³⁰Si in place of ²⁸Si at Si#2 and Si#1", "wavenumber_cm⁻¹": 296, "shift_cm⁻¹": -0.3}]}, {"r²SCAN_wavenumber_cm⁻¹": 240, "degeneracy": 1, "lies": "in the gap between the host's phonon bands, from 217 to 329 cm⁻¹", "shares_of_its_kinetic_energy": {"Si#1": 0.53, "As#7": 0.1, "As#6": 0.09, "As#5": 0.08, "As#14": 0.02}, "moves_for_a_longest_of_1": {"Si#1": "0.57 0.58 0.58", "As#4": "-0.04 0.03 0.03", "As#5": "0.04 0.03 -0.23", "As#6": "0.04 -0.24 0.03", "As#7": "-0.26 0.03 0.02", "Al#10": "-0.19 0.03 0.03", "Al#11": "0.01 -0.16 0.02", "Al#12": "0.01 0.01 -0.15", "As#13": "-0.07 0.03 -0.07", "As#14": "0.05 -0.08 -0.08", "As#15": "-0.06 -0.07 0.02", "Al#16": "0.05 -0.04 -0.04"}, "changes_of_bonds_with_those_moves": {"Si#1–As#6": -0.49, "Si#1–As#5": -0.48, "Si#1–As#7": -0.49, "Si#1–Al#10": 0.57, "Si#1–Al#11": 0.57, "Si#1–Al#12": 0.57}, "direction_of_Si#1's_move": "1° from a ⟨111⟩ direction", "isotopes_in_r²SCAN": [{"change": "³⁰Si in place of ²⁸Si at Si#2 and Si#1", "wavenumber_cm⁻¹": 235, "shift_cm⁻¹": -4.2}]}], "light_atoms_in_r²SCAN": [{"atom": "Si#2", "neighbours_Å": {"As#3": 2.343, "As#4": 2.402, "As#9": 2.412, "As#8": 2.412}, "principal_axes": [{"axis": "-0.28 0.68 0.68", "force_constant_eV/Å²": 13.5, "own_wavenumber_cm⁻¹": 362, "quartiles_cm⁻¹": [350, 410, 410]}, {"axis": "0.96 0.16 0.23", "force_constant_eV/Å²": 11.3, "own_wavenumber_cm⁻¹": 331, "quartiles_cm⁻¹": [340, 350, 370]}, {"axis": "-0.04 -0.71 0.70", "force_constant_eV/Å²": 11.2, "own_wavenumber_cm⁻¹": 330, "quartiles_cm⁻¹": [340, 340, 360]}]}, {"atom": "Si#1", "neighbours_Å": {"As#6": 2.404, "As#5": 2.404, "As#7": 2.405, "Al#10": 2.919, "Al#11": 2.957, "Al#12": 2.977}, "principal_axes": [{"axis": "-0.03 -0.69 0.73", "force_constant_eV/Å²": 11.0, "own_wavenumber_cm⁻¹": 327, "quartiles_cm⁻¹": [320, 350, 370]}, {"axis": "0.81 -0.44 -0.38", "force_constant_eV/Å²": 11.0, "own_wavenumber_cm⁻¹": 326, "quartiles_cm⁻¹": [320, 350, 370]}, {"axis": "0.59 0.58 0.57", "force_constant_eV/Å²": 5.15, "own_wavenumber_cm⁻¹": 224, "quartiles_cm⁻¹": [180, 240, 240]}]}], "bonds_by_method_with_64_sites_and_one_k_point_Å": {"mean from Si#2 to As#3, As#4, As#9 and As#8": {"r²SCAN": 2.392, "HSE06": 2.388, "PBEsol": 2.395, "RPBE": 2.399}, "mean from Si#1 to As#6, As#5 and As#7": {"r²SCAN": 2.401, "HSE06": 2.399, "PBEsol": 2.406, "RPBE": 2.41}}, "host_crystal": {"primitive_cell_Å": ["2.8394 -2.8394 0.0000", "-2.8394 0.0000 -2.8393", "2.8394 2.8394 0.0000"], "supercell_matrices": {"64 sites": [[-2, -4, -2], [-2, 0, 2], [-2, 0, -2]]}}, "run_times": ["r²SCAN relaxation, force constants and local modes, in VASP, in the small cell, on a 2×2×2 k-mesh (64 atoms): 7,546 s on 32 vCPUs (Intel Xeon).", "r²SCAN relaxation and displacements, in VASP, in the small cell (64 atoms): 455 s on 16 vCPUs (AMD EPYC).", "HSE06 relaxation and displacements, in VASP, in the small cell (64 atoms): 615 s on 32 vCPUs (AMD EPYC).", "PBEsol relaxation and displacements, in VASP, in the small cell (64 atoms): 145 s on 16 vCPUs (AMD EPYC).", "RPBE relaxation and displacements, in VASP, in the small cell (64 atoms): 147 s on 16 vCPUs (AMD EPYC).", "r²SCAN single point at another spin, in VASP, in the small cell (64 atoms): 115 s on 16 vCPUs (AMD EPYC)."]}